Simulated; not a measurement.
{"material": "Fd-3m HfMo₂(111) on P-1 CaGe₂O₅(010)", "family": "metals on semiconductors and insulators", "design": {"substrate": "CaGe2O5", "film": "HfMo2", "fit": 1}, "method": "One abrupt interface between two stoichiometric slabs in vacuum, at 0 K, with the film strained to the substrate. Indices are on the axes of each space group's standard setting. Each crystal was relaxed beforehand in r²SCAN+rVV10 in VASP. The learned potential PET-MAD ranked its faces and endings, and with D3 chose the arrangement, and but for magnetic metals and some other magnets set the film's thinning and inner displacements and each slab's far face, which DFT holds as they are. r²SCAN+rVV10 in our DFT code (PAW, 480 eV, dipole correction) relaxed up to 6 Å on each side of the interface, and the same atoms of each slab alone, for up to three pairs of endings. The values are those of the pair with the highest work of separation less the cost of its two cuts, which is the potential's less what the bare slabs gain in DFT. Band edges are those of the unstrained bulk crystals in HSE06, plus any spin–orbit shift from r²SCAN in VASP, lined up by the atoms' potentials in each slab's middle, and followed to the interface along any field there.", "check_against_measurements": {"summary": "The barriers were compared with published measurements on 249 pairs, whatever face was measured and with a pair's two barriers related by its measured gap, and were 0.45 eV off for electrons and 0.53 for holes (root mean square), with the largest misses on wide gaps. Their differences between two substrates under one metal beat predicting none, though for electrons only narrowly without the gaps of over 5 eV, but those between two metals on one substrate didn't: they were 0.44 eV off against 0.38, though 70% of those measured at 0.2 eV or more had the right sign. The works were compared with those of 62 pairs, mostly from liquid drops on ceramics or glass and then raised by 28% (the median by which the solid metals' calculated surface energies exceed their liquids' measured surface tensions), and were 0.76 J/m² too high on average, most of all on nitrides, SiC and diamond, and their differences were worse than predicting none (1.04 against 0.54 J/m²). The dipole is unchecked. Where two metals' barriers were calculated to differ by 0.65 eV or more, the measured difference was typically a third of that, so a ranking of metals is the calculation's, and may not hold in real contacts. The 25 electron barriers that were calculated at 0.6 eV or less, with 1.5 eV or more for holes, were 0.5 eV too low on average. About a fifth of the library was added after this comparison: most of its magnets, ordered alloys and semimetals, every crystal of over 24 atoms, and those with Pr, Nd or a noble gas. Eleven electron barriers with those metals, seven of them Cr's, were then 0.77 eV off, or 0.43 without Cr on BN, which was 2.2 eV too low. Three more were stopped unfinished.", "properties": {"electron barrier": {"bar": "missed, with an error in a change of substrate of 0.63 eV, against a bar of 0.40 and 1.31 for predicting no change", "least_change_taken_as_resolved": "0.65 eV"}, "hole barrier": {"bar": "missed, with an error in a change of substrate of 0.80 eV, against a bar of 0.40 and 1.71 for predicting no change", "least_change_taken_as_resolved": "0.8 eV"}}, "failed": {"a barrier's change between two metals on one substrate": "an error of 0.44 eV, against a bar of 0.40 and 0.38 for predicting no change", "work of separation": "an error in a change of 1.04 J/m², against a bar of 0.45 and 0.54 for predicting no change"}}, "known_limit": "Against measurements of liquid metals on crystals with a gap, this method's works of separation did worse than predicting no change. They are those of ideal, clean faces, and can be many times the measured ones, above all on diamond, SiC and nitrides.", "warnings": ["Nothing tests how far the two crystals would react in time, or whether this interface could be grown. Other faces, endings or oxygen contents can give very different values."], "caution": "Some of these results are doubtful; see the notes after them.", "substrate": {"formula": "CaGe2O5", "space_group": "P-1", "lattice_lengths_A": [5.413, 5.526, 6.858], "face": "(010)", "cells_in_the_ending": 1, "outer_planes_before_relaxing": "O, CaGeO at 1.6 Å, O at 2.0 Å, O₂ at 2.7 Å (the cut goes through a plane of CaGeO₂, and leaves it partly filled, with O)", "on_the_relaxed_bare_face": "each element's outermost atom lies at a depth of 0.0 Å for O, 1.1 Å for Ca and 1.2 Å for Ge", "hse06_gap_eV": 4.67, "r2scan_rvv10_gap_without_spin_orbit_coupling_eV": 3.48, "spin_orbit_coupling_included": true, "bare_ionisation_energy_eV": 8.84, "bare_electron_affinity_eV": 4.17}, "film": {"formula": "HfMo2", "space_group": "Fd-3m", "lattice_lengths_A": [7.535, 7.535, 7.535], "face": "(111)", "cells_in_the_ending": 1, "outer_planes_before_relaxing": "Hf, Mo at 0.5 Å, Hf at 1.1 Å, Mo₃ at 2.7 Å", "on_the_relaxed_bare_face": "each element's outermost atom lies at a depth of 0.0 Å for Hf and 0.4 Å for Mo", "note": "The lattice lengths are the unstrained crystal's, and the bare levels the strained film's.", "bare_work_function_eV": 3.79}, "fit": "3 cells of HfMo₂(111) on 2 of CaGe₂O₅(010), with [10-1] along [100], in 72.7 Å² and 182 atoms; the film is strained by +1.6% and −3.0% in the plane and +0.6% along its normal", "values": {"electron_barrier_eV": 0.26, "hole_barrier_eV": 4.41, "work_of_separation_J_per_m2": 2.78, "shortest_distance_across_A": 2.04, "interface_dipole_eV": -0.63}, "standard_errors": {"electron_barrier_eV": 0.2, "hole_barrier_eV": 0.2, "interface_dipole_eV": 0.2}, "definitions": {"electron_barrier_eV": "The substrate's conduction edge less the Fermi level.", "hole_barrier_eV": "The Fermi level less the substrate's valence edge.", "work_of_separation_J_per_m2": "The energy to part the interface into two relaxed slabs, with the film still strained.", "shortest_distance_across_A": "The shortest distance between an atom of the substrate and one of the film.", "interface_dipole_eV": "How far joining raises the film's levels against the substrate's, from where a common vacuum level puts them.", "standard_errors": "Rough allowances for tied endings, a field in a slab, charge in r²SCAN's bands or a semimetal's gap on the k-mesh. They aren't statistical, and leave out the method's own error."}, "search": ["the learned potential PET-MAD, with D3's dispersion, relaxed 48 placings of 3 pairs of endings, and has a work of separation of 2.77 J/m² for this one", "CaGe₂O₅ ends, before relaxing and in one cell of its face, in O, CaGeO at 1.6 Å, O at 2.0 Å, O₂ at 2.7 Å (the cut goes through a plane of CaGeO₂, and leaves it partly filled, with O)", "HfMo₂ ends, before relaxing and in one cell of its face, in Hf, Mo at 0.5 Å, Hf at 1.1 Å, Mo₃ at 2.7 Å"], "other_endings": ["in the same DFT with HfMo₂ ending in Hf, Mo₃ at 1.6 Å, which ranks 0.30 J/m² behind: electron barrier 0.96 eV, hole barrier 3.71 eV, dipole −2.11 eV and work of separation 2.65 J/m², with a bare work function of 3.02 eV for HfMo₂ and Hf–O nearest across (its joined cell's furthest atom, of O, moved 3.41 Å; less sure, for a rearranged joined cell and the start of a reaction or of mixing)", "in the same DFT with HfMo₂ ending in Mo₃, Hf at 1.6 Å, Mo at 2.2 Å, Hf at 2.7 Å, which ranks 0.33 J/m² behind: electron barrier 0.35 eV, hole barrier 4.32 eV, dipole +0.30 eV and work of separation 2.43 J/m², with a bare work function of 4.82 eV for HfMo₂ and Mo–O nearest across (its joined cell's furthest atom, of O, moved 3.06 Å; less sure, for charge in r²SCAN's own bands, a rearranged joined cell and the start of a reaction or of mixing)"], "bonding": "shortest distance across 2.04 Å (Hf–O, the film's atom first); contacts within 1.17 times their covalent radii and 0.7 Å of both atoms' shortest: Hf–O 9.6 per nm² at 2.04–2.40 Å, Mo–O 4.1 per nm² at 2.07–2.50 Å, Hf–Ge 2.8 per nm² at 2.65–2.83 Å, Mo–Ge 1.4 per nm² at 2.83 Å, Mo–Ca 1.4 per nm² at 3.19 Å", "structure": {"cell_A": [[5.413, 0.0, 0.0], [-2.615, 13.427, 0.0], [0.0, 0.0, 46.08]], "symbols": "O Ca Ge O O O O Ge Ge O O O O Ge Ca O O Ca Ge O O O O Ge Ge O O O O Ge Ca O O Ca Ge O O O O Ge Ge O O O O Ge Ca O O Ca Ge O O O O Ge Ge O O O O Ge Ca O O Ca Ge O O O O Ge Ge O O O O Ge Ca O O Ca Ge O O O O Ge Ge O O O O Ge Ca O O Ca Ge O O O O Ge Ge O O O O Ge Ca O O Ca Ge O O O O Ge Ge O O O O Ge Ca O Mo Mo Mo Hf Mo Hf Mo Mo Mo Hf Mo Hf Mo Mo Mo Hf Mo Hf Mo Mo Mo Hf Mo Hf Mo Mo Mo Hf Mo Hf Mo Mo Mo Hf Mo Hf Mo Mo Mo Hf Mo Hf Mo Mo Mo Hf Mo Hf Mo Mo Mo Hf Mo Hf", "substrate_atoms": 128, "positions_from_the_learned_potential_A": [[2.94, 3.0, 6.69], [2.66, 1.07, 7.84], [3.4, 4.18, 7.84], [-0.59, 5.29, 7.82], [2.25, 5.44, 8.32], [3.71, 2.98, 9.17], [4.62, 0.6, 8.88], [0.63, 5.43, 9.22], [-0.19, 2.08, 9.68], [0.8, 3.57, 9.57], [1.56, 1.28, 10.03], [-0.86, 5.52, 10.61], [1.69, 5.6, 10.96], [3.17, 6.54, 11.01], [2.56, 3.34, 11.06], [4.52, 1.82, 11.32], [2.19, 0.34, 12.66], [0.14, 5.71, 12.85], [-0.39, 2.42, 12.87], [1.08, 3.38, 12.88], [3.76, 3.58, 13.28], [5.2, 1.02, 13.9], [2.03, 5.36, 14.1], [2.18, 3.58, 14.45], [1.48, 0.22, 14.45], [2.32, 1.8, 14.8], [-0.85, 6.14, 15.0], [0.6, 3.58, 15.62], [3.27, 3.78, 16.02], [-0.67, 4.74, 16.03], [4.21, 1.45, 16.04], [0.76, 0.1, 16.23], [-0.21, 5.27, 17.64], [1.76, 3.92, 17.83], [1.23, 0.63, 17.84], [2.7, 1.59, 17.85], [-0.04, 1.79, 18.25], [2.81, 5.95, 18.87], [3.65, 3.57, 19.07], [3.79, 1.79, 19.42], [-0.92, 5.15, 19.42], [3.94, 0.01, 19.77], [0.77, 4.35, 19.97], [2.21, 1.79, 20.59], [4.88, 1.99, 20.99], [0.94, 2.95, 21.0], [1.82, 6.38, 21.02], [3.77, 5.04, 21.22], [1.48, 3.48, 22.6], [3.41, 2.09, 22.85], [4.26, 5.51, 22.81], [0.33, 6.46, 22.93], [2.98, 6.56, 23.45], [4.49, 4.09, 23.83], [-0.21, 1.8, 24.26], [2.57, 13.42, 24.56], [0.83, 3.28, 24.28], [1.43, 4.82, 25.01], [2.28, 2.39, 24.97], [0.93, 13.4, 25.5], [0.86, 0.12, 26.13], [2.45, 1.18, 26.33], [3.87, 5.15, 25.81], [-0.7, 3.67, 27.38], [-1.08, 9.71, 6.69], [-1.35, 7.78, 7.84], [-0.61, 10.89, 7.84], [0.8, 12.01, 7.82], [-1.76, 12.16, 8.32], [-0.31, 9.7, 9.17], [0.6, 7.32, 8.88], [2.03, 12.14, 9.22], [1.21, 8.79, 9.68], [2.2, 10.28, 9.57], [2.96, 8.0, 10.03], [0.54, 12.23, 10.61], [-2.33, 12.31, 10.96], [-0.84, 13.25, 11.01], [-1.46, 10.05, 11.06], [0.51, 8.53, 11.32], [3.59, 7.06, 12.66], [1.54, 12.42, 12.85], [1.01, 9.13, 12.87], [2.48, 10.09, 12.88], [-0.26, 10.29, 13.28], [1.19, 7.74, 13.9], [-1.98, 12.07, 14.1], [-1.84, 10.29, 14.45], [2.87, 6.94, 14.45], [3.72, 8.51, 14.8], [0.55, 12.85, 15.0], [1.99, 10.29, 15.62], [-0.75, 10.5, 16.02], [0.72, 11.45, 16.03], [0.2, 8.17, 16.04], [2.16, 6.81, 16.23], [1.19, 11.98, 17.64], [3.16, 10.63, 17.83], [2.63, 7.34, 17.84], [-1.31, 8.3, 17.85], [1.36, 8.5, 18.25], [-1.21, 12.66, 18.87], [-0.36, 10.28, 19.07], [-0.22, 8.5, 19.42], [0.48, 11.86, 19.42], [-0.08, 6.72, 19.77], [2.17, 11.06, 19.97], [3.61, 8.5, 20.59], [0.87, 8.71, 20.99], [2.34, 9.66, 21.0], [-2.2, 13.09, 21.02], [-0.27, 11.78, 21.18], [2.93, 10.23, 22.57], [-0.63, 8.69, 22.9], [0.18, 12.27, 22.77], [1.64, 13.25, 22.88], [-1.19, 13.19, 23.38], [0.43, 10.75, 23.66], [1.26, 8.5, 24.18], [1.34, 6.66, 24.6], [2.17, 10.04, 24.18], [2.59, 11.58, 24.98], [-1.76, 9.29, 24.99], [-0.1, 6.89, 25.74], [2.39, 6.9, 26.19], [3.22, 8.51, 26.64], [-0.56, 11.46, 25.6], [-1.52, 10.93, 27.58], [-1.07, 10.19, 39.23], [1.5, 10.2, 39.22], [2.89, 7.88, 39.39], [0.2, 7.91, 37.77], [2.92, 9.38, 37.2], [0.22, 10.91, 36.64], [1.56, 8.67, 35.03], [-1.15, 8.67, 35.03], [2.93, 10.91, 35.03], [0.22, 10.92, 33.41], [0.2, 7.94, 32.81], [2.92, 9.41, 32.29], [-1.16, 7.21, 30.58], [1.55, 7.2, 30.57], [0.22, 9.43, 30.6], [2.93, 9.56, 29.02], [2.73, 6.36, 28.49], [0.41, 7.73, 27.58], [1.6, 5.72, 39.23], [4.18, 5.72, 39.22], [0.16, 3.4, 39.39], [2.87, 3.43, 37.77], [0.18, 4.91, 37.2], [2.89, 6.43, 36.64], [4.23, 4.19, 35.03], [1.53, 4.19, 35.03], [0.19, 6.43, 35.03], [2.9, 6.44, 33.41], [2.87, 3.47, 32.88], [0.18, 5.0, 32.31], [1.5, 2.72, 30.75], [4.22, 2.71, 30.74], [2.88, 4.96, 30.72], [0.1, 4.91, 29.04], [0.13, 2.08, 28.5], [2.84, 3.4, 28.26], [4.28, 1.24, 39.23], [1.44, 1.24, 39.22], [0.22, 12.35, 39.39], [2.93, 12.38, 37.77], [2.85, 0.43, 37.2], [0.16, 1.96, 36.64], [-1.12, 13.14, 35.03], [1.59, 13.14, 35.03], [2.86, 1.95, 35.03], [0.16, 1.97, 33.41], [2.93, 12.4, 32.88], [2.86, 0.48, 32.38], [1.61, 11.7, 30.72], [-1.11, 11.71, 30.76], [0.14, 0.51, 30.7], [2.83, 0.51, 29.2], [0.22, 11.11, 28.64], [2.83, 12.61, 27.99]], "relaxed_positions_A": [[2.94, 3.0, 6.69], [2.66, 1.07, 7.84], [3.4, 4.18, 7.84], [-0.59, 5.29, 7.82], [2.25, 5.44, 8.32], [3.71, 2.98, 9.17], [4.62, 0.6, 8.88], [0.63, 5.43, 9.22], [-0.19, 2.08, 9.68], [0.8, 3.57, 9.57], [1.56, 1.28, 10.03], [-0.86, 5.52, 10.61], [1.69, 5.6, 10.96], [3.17, 6.54, 11.01], [2.56, 3.34, 11.06], [4.52, 1.82, 11.32], [2.19, 0.34, 12.66], [0.14, 5.71, 12.85], [-0.39, 2.42, 12.87], [1.08, 3.38, 12.88], [3.76, 3.58, 13.28], [5.2, 1.02, 13.9], [2.03, 5.36, 14.1], [2.18, 3.58, 14.45], [1.48, 0.22, 14.45], [2.32, 1.8, 14.8], [-0.85, 6.14, 15.0], [0.6, 3.58, 15.62], [3.27, 3.78, 16.02], [-0.67, 4.74, 16.03], [4.21, 1.45, 16.04], [0.76, 0.1, 16.23], [-0.21, 5.27, 17.64], [1.76, 3.92, 17.83], [1.23, 0.63, 17.84], [2.7, 1.59, 17.85], [-0.04, 1.79, 18.25], [2.81, 5.95, 18.87], [3.65, 3.57, 19.07], [3.79, 1.79, 19.42], [-0.92, 5.15, 19.42], [3.94, 0.01, 19.77], [0.77, 4.35, 19.97], [2.21, 1.79, 20.59], [4.88, 1.99, 20.99], [0.94, 2.95, 21.0], [1.82, 6.38, 21.02], [3.77, 5.05, 21.2], [1.49, 3.44, 22.6], [3.39, 2.04, 22.94], [4.26, 5.5, 22.8], [0.32, 6.45, 22.87], [2.97, 6.58, 23.35], [4.49, 4.1, 23.82], [-0.2, 1.81, 24.26], [2.58, 13.41, 24.53], [0.85, 3.28, 24.31], [1.48, 4.85, 24.92], [2.28, 2.43, 25.07], [0.88, 13.4, 25.3], [0.85, 0.09, 26.07], [2.48, 1.1, 26.39], [3.78, 5.16, 25.8], [-0.7, 3.73, 27.35], [-1.08, 9.71, 6.69], [-1.35, 7.78, 7.84], [-0.61, 10.89, 7.84], [0.8, 12.01, 7.82], [-1.76, 12.16, 8.32], [-0.31, 9.7, 9.17], [0.6, 7.32, 8.88], [2.03, 12.14, 9.22], [1.21, 8.79, 9.68], [2.2, 10.28, 9.57], [2.96, 8.0, 10.03], [0.54, 12.23, 10.61], [-2.33, 12.31, 10.96], [-0.84, 13.25, 11.01], [-1.46, 10.05, 11.06], [0.51, 8.53, 11.32], [3.59, 7.06, 12.66], [1.54, 12.42, 12.85], [1.01, 9.13, 12.87], [2.48, 10.09, 12.88], [-0.26, 10.29, 13.28], [1.19, 7.74, 13.9], [-1.98, 12.07, 14.1], [-1.84, 10.29, 14.45], [2.87, 6.94, 14.45], [3.72, 8.51, 14.8], [0.55, 12.85, 15.0], [1.99, 10.29, 15.62], [-0.75, 10.5, 16.02], [0.72, 11.45, 16.03], [0.2, 8.17, 16.04], [2.16, 6.81, 16.23], [1.19, 11.98, 17.64], [3.16, 10.63, 17.83], [2.63, 7.34, 17.84], [-1.31, 8.3, 17.85], [1.36, 8.5, 18.25], [-1.21, 12.66, 18.87], [-0.36, 10.28, 19.07], [-0.22, 8.5, 19.42], [0.48, 11.86, 19.42], [-0.08, 6.72, 19.77], [2.17, 11.06, 19.97], [3.61, 8.5, 20.59], [0.87, 8.71, 20.99], [2.34, 9.66, 21.0], [-2.2, 13.09, 21.02], [-0.25, 11.79, 21.16], [2.93, 10.22, 22.55], [-0.66, 8.68, 22.92], [0.19, 12.29, 22.77], [1.67, 13.24, 22.81], [-1.18, 13.26, 23.27], [0.42, 10.77, 23.64], [1.26, 8.49, 24.1], [1.33, 6.67, 24.54], [2.16, 10.04, 24.17], [2.64, 11.59, 24.9], [-1.77, 9.28, 24.95], [-0.13, 6.86, 25.63], [2.33, 6.97, 26.12], [3.31, 8.5, 26.62], [-0.56, 11.42, 25.61], [-1.57, 10.88, 27.54], [-1.13, 10.28, 39.23], [1.45, 10.29, 39.22], [2.83, 7.97, 39.38], [0.14, 8.0, 37.76], [2.86, 9.47, 37.2], [0.16, 11.0, 36.64], [1.5, 8.76, 35.03], [-1.2, 8.76, 35.03], [2.87, 11.0, 35.03], [0.16, 11.01, 33.4], [0.15, 8.03, 32.79], [2.87, 9.51, 32.27], [-1.19, 7.27, 30.57], [1.5, 7.27, 30.57], [0.17, 9.5, 30.59], [2.87, 9.6, 28.99], [2.78, 6.48, 28.54], [0.48, 7.71, 27.47], [1.55, 5.81, 39.23], [4.12, 5.81, 39.22], [0.1, 3.49, 39.38], [2.82, 3.52, 37.76], [0.12, 5.0, 37.2], [2.84, 6.52, 36.64], [4.18, 4.28, 35.03], [1.47, 4.28, 35.03], [0.13, 6.52, 35.03], [2.84, 6.53, 33.4], [2.82, 3.56, 32.88], [0.12, 5.06, 32.28], [1.45, 2.79, 30.71], [4.17, 2.78, 30.71], [2.84, 5.04, 30.69], [0.09, 4.93, 29.02], [0.12, 2.06, 28.43], [2.87, 3.43, 28.24], [4.22, 1.33, 39.23], [1.38, 1.34, 39.22], [0.16, 12.45, 39.38], [2.88, 12.47, 37.76], [2.8, 0.52, 37.2], [0.1, 2.05, 36.64], [-1.18, 13.24, 35.03], [1.53, 13.24, 35.03], [2.81, 2.05, 35.03], [0.1, 2.06, 33.4], [2.87, 12.49, 32.85], [2.79, 0.57, 32.32], [1.55, 11.77, 30.66], [-1.18, 11.78, 30.72], [0.1, 0.59, 30.64], [2.78, 0.58, 29.15], [0.2, 11.07, 28.59], [2.86, 12.62, 27.97]], "largest_force_eV_per_A": 0.018}, "notes_on_the_results": {"warnings": ["CaGe₂O₅'s bare levels, and so the dipole, are those of its partly filled plane, and may be far from a real surface's. So may the line-up, where the crystals hardly bond.", "The Fermi level has reached r²SCAN's own conduction band, whose carriers hold it back, so the barriers are less sure. The edges are read just behind the relaxed atoms.", "The joined cell has rearranged, moving an atom of O in CaGe₂O₅ by 2.7 Å, and another search could end elsewhere.", "The crystals have begun to react or mix, and the values include that. These atoms have lost at least half of their shortest bonds to their own crystal, and are bonded to the other: 3 O of CaGe₂O₅ (from Ge to Hf) and 1 Ge of CaGe₂O₅ (from O to Hf)."]}, "run_times": ["structure search with the learned potential PET-MAD and D3 (182 atoms): 710 s on 16 vCPUs (AMD EPYC).", "r²SCAN+rVV10 potentials and edges of a bulk crystal in our DFT code (16 atoms): 7 s on 16 vCPUs (AMD EPYC).", "HSE06 band edges of a bulk crystal in our DFT code (16 atoms): 16 s on 16 vCPUs (AMD EPYC).", "r²SCAN+rVV10 relaxation of a slab in our DFT code, 7 runs (54 to 182 atoms): 129 to 1,739 s each on 16 vCPUs (Intel Xeon).", "r²SCAN+rVV10 single point of a slab in our DFT code, 3 runs (182 atoms): 479 to 929 s each on 60 vCPUs (Intel Xeon).", "r²SCAN+rVV10 single point of a slab in our DFT code, 4 runs (54 to 128 atoms): 117 to 348 s each on 16 vCPUs (Intel Xeon)."]}